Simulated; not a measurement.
{"series": "Adsorption of the hydrides of Si, P, S and Cl on fluorinated bixbyite Y₂O₃(111), with 9.3 F per nm²", "what_changes": "the element", "about": "These values are gathered from the members' own records, and the series may have further members that aren't given here. A pair of members is compared in the methods that have both. The methods disagree on it if two put it in opposite orders, each by more than any stated margin, and it's otherwise too close to tell if one is within that margin. Signs are counted likewise. A percentage is null where the mean size is within the margin. Agreement between methods doesn't show that they're right.", "quantities": [{"quantity": "adsorption energy, in eV", "methods_and_checks": ["Plane-wave PAW DFT, with one adsorbate in a periodic slab's cell. A learned potential proposed the poses, r²SCAN+rVV10 relaxed the best, and the other functionals took its lowest structure, which they relaxed again on metals and left as it was elsewhere, so another form may be lower in them. Each value is for the lowest structure found in which the adsorbate stays whole, counted from the clean slab and the free adsorbate, and is negative for binding. A member that reacted in every start, or in effect in its lowest structure, is missing. Reactions weren't searched for and no barrier was calculated, so a member with no remark on a lower product may be only metastable too. Members can also differ in their cell, as each one's coverage shows, and unlike surfaces in their slab's thickness and in how fully they're ended."], "members": [{"member": "SiH4", "note": "0.5 per nm²; Si bonded to the surface's O at 1.85 Å; its class is unchecked against measurements", "r²SCAN+rVV10": -0.39, "rev-vdW-DF2": -0.16, "RPBE-D3": 0.05, "HSE06-D3": -0.5, "ωB97M-V": -0.39}, {"member": "PH3", "note": "0.5 per nm²; P bonded to the surface's Y at 3.05 Å; its class is unchecked against measurements", "r²SCAN+rVV10": -0.51, "rev-vdW-DF2": -0.44, "RPBE-D3": -0.39, "HSE06-D3": -0.57, "ωB97M-V": -0.49}, {"member": "H2S", "note": "0.5 per nm²; S bonded to the surface's Y at 3.02 Å; the search also met a lower product of a reaction, at -0.91 eV in r²SCAN+rVV10; its class is unchecked against measurements", "r²SCAN+rVV10": -0.54, "rev-vdW-DF2": -0.46, "RPBE-D3": -0.39, "HSE06-D3": -0.56, "ωB97M-V": -0.51}, {"member": "HCl", "note": "0.5 per nm²; Cl bonded to the surface's Y at 2.89 Å, hydrogen-bonded, with 1 Y–F bond of the slab opened; the search also met a lower product of a reaction, at -1.70 eV in r²SCAN+rVV10; its class is unchecked against measurements", "r²SCAN+rVV10": -0.58, "rev-vdW-DF2": -0.44, "RPBE-D3": -0.32, "HSE06-D3": -0.59, "ωB97M-V": -0.43}], "agreement": {"margin": 0.05, "all methods": {"on_each_member's_sign": {"agree": 3, "disagree": 0, "too_close_to_tell": 1}, "on_each_pair's_order": {"agree": 2, "disagree": 1, "too_close_to_tell": 3}}, "rev-vdW-DF2 against r²SCAN+rVV10": {"on_each_member's_sign": {"agree": 4, "disagree": 0}, "on_each_pair's_order": {"agree": 3, "disagree": 0, "too_close_to_tell": 3}, "mean_difference": 0.13, "mean_absolute_difference_as_percent_of_the_mean_size": 25.7, "mean_absolute_difference_in_changes_between_members_as_percent_of_their_mean_size": 90.0}, "RPBE-D3 against r²SCAN+rVV10": {"on_each_member's_sign": {"agree": 3, "disagree": 0, "too_close_to_tell": 1}, "on_each_pair's_order": {"agree": 3, "disagree": 1, "too_close_to_tell": 2}, "mean_difference": 0.242, "mean_absolute_difference_as_percent_of_the_mean_size": 48.0, "mean_absolute_difference_in_changes_between_members_as_percent_of_their_mean_size": 178.3}, "HSE06-D3 against r²SCAN+rVV10": {"on_each_member's_sign": {"agree": 4, "disagree": 0}, "on_each_pair's_order": {"agree": 3, "disagree": 0, "too_close_to_tell": 3}, "mean_difference": -0.05, "mean_absolute_difference_as_percent_of_the_mean_size": 9.9, "mean_absolute_difference_in_changes_between_members_as_percent_of_their_mean_size": 56.7}, "ωB97M-V against r²SCAN+rVV10": {"on_each_member's_sign": {"agree": 4, "disagree": 0}, "on_each_pair's_order": {"agree": 2, "disagree": 1, "too_close_to_tell": 3}, "mean_difference": 0.05, "mean_absolute_difference_as_percent_of_the_mean_size": 9.9, "mean_absolute_difference_in_changes_between_members_as_percent_of_their_mean_size": 76.7}}}]}